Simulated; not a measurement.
{"film": "amorphous In–Mg–Zn oxide (In:Mg:Zn = 3:1:2)", "atoms_in_a_cell": {"In": 36, "Mg": 12, "Zn": 24, "O": 90}, "method": "Plane-wave PAW calculations in our DFT code, on periodic amorphous cells of 52 to 72 metal atoms, which a learned potential quenched and r²SCAN relaxed. The other methods are single points there, and the nuclei are at rest. DD-PBE0 has 1/ε∞ of exact exchange, and HISS is a double range-separated hybrid. DD-RSH-CAM has Thomas and Fermi's range here, counting any filled outer d shells, which isn't fitted to ε(q) as the published method's is. In the gaps that share is 0.265 and that range 1.26 Å⁻¹, while for ε∞ DD-PBE0's share is 1.11 over r²SCAN's ε∞ of the cell. The structures are from the one k-point (¼, ¼, ¼), and the levels and masses from a 2×2×2 mesh that includes Γ. Permittivities are by perturbation theory, with the field on a shifted 2×2×2 mesh in r²SCAN, and at that one k-point in DD-PBE0, which lowered a hybrid's ε∞ by 1% in a cell of InGaZnO₄. The middle of the smooth cutoff is at 540 eV, or 510 in the hybrids and 570 in TASK, and the ageing's trials were at 330.", "film's_making": "The film is modelled by 6 cubic and periodic cells of 162 atoms, with no surface and no hydrogen of their own. They're fully oxidised (In at +3, Mg at +2, Zn at +2), so no cation dopes them, and they have no carriers. A learned potential cooled each from a melt, at 30 K/ps from 1,900 to 700 K, at no pressure. Its cations began mixed at random, and cells so small can't show whether they would separate. 1 more of this film's cells was dropped for beginning to crystallise. r²SCAN relaxed the cells to zero pressure, though a cube keeps a shear stress, mostly of 1 to 2 GPa, and aged them: it put a vacancy (neutral, and +2) or a proton at each O, or a hydride beside each metal atom, relaxed, undid that and relaxed again, and kept forms that were over 0.04 eV lower with no O–O or metal–metal bond. A wider search can still find lower ones. A sputtered or ALD film isn't made so, and its structure may differ.", "definitions": "The gap is from the highest filled level to the lowest empty one. The former is a localised tail state, so it isn't a Tauc gap. An edge's zero is the electrostatic potential within 0.5 Å of the O nuclei, less the free atom's, as a mean. It depends on the PAW datasets, so only changes between films in one method mean anything. Those aren't band offsets, since the zero moves with O's neighbours, as a core level does. The mass is the mean of three at the conduction band's minimum, with no carriers. The ions' part is harmonic and at fixed strain, and one soft mode can raise it greatly, so a film's is its cells' median. A metal atom is bonded to each O within 2.65 Å for In, 2.65 Å for Mg and 2.5 Å for Zn. The number of atoms that a state is spread over is the inverse of the sum of their shares' squares. Bragg strength is the mean of the three largest |⟨exp(ik·r)⟩|², and crystal-like atoms are counted by Steinhardt's q₆, each for the more ordered of the cations and the anions. A cell that passed 0.35 or 25% was dropped.", "known_errors": "The following tests are of the same methods in amorphous In–Ga–Zn oxides, and not in this film. In one cell of InGaZnO₄, Γ alone gave gaps within 0.05 eV (1.1%) of this mesh's in r²SCAN, TASK, HSE06, PBE0, DD-RSH-CAM and G₀W₀, and finer meshes raised r²SCAN's ε∞ by 0.4%. G₀W₀'s gap there, at Γ, was 21% wider from HSE06 than from r²SCAN. Before any ageing, eight cells of InGaZnO₄ that were three times as large had mean gaps at Γ 11 ± 4% narrower in r²SCAN and 7 ± 2% in HSE06 than eight of 168 atoms (with standard errors). So the gap isn't converged in size, probably since a larger cell holds a deeper tail state. In r²SCAN those cells were 1.3 ± 0.8% denser, and their mean bonds 0.1 to 0.2% longer. For ten cells drawn at random across the films, r²SCAN in VASP (at 600 eV, with its own PAW datasets) gave gaps at Γ 1.2 to 2.7% narrower than our DFT code's, and pressures of 0.8 to 1.1 GPa, which our DFT code's stiffnesses turn into 0.8 to 1.2% more volume. With harder datasets, at 750 eV and Γ alone, one of them had −0.6 GPa.", "lab_check": "Measured amorphous oxides with Sn, Si or Mg were compared with the nearest of our films, or with a mean of two. Films with W, Al, Hf or any other added cation weren't checked, nor were any masses, edges or permittivities. Four densities, of In–Si and In–Sn oxides, were 7.2% off in r²SCAN (root mean square), and their changes by 60% of the measured ones, which misses our bars of 5 and 50%. In–Si's three were 5 to 9% too high and In–Sn's 4% too low, but they were measured in different ways. With no bar set, ours were 16 and 21% denser than an ALD Sn–Zn oxide and SnO₂ from solution. The peaks of nine In–O, Sn–O and Zn–O bond lengths were 0.8% off (root mean square), within our bar of 2%. Against six measured gaps of oxides with Sn or Mg, HSE06's were 17 to 45% too narrow (31% on average), which misses our bar of 15%, r²SCAN's 63% and TASK's 36%, while DD-RSH-CAM's were on average 18% too wide. HISS's and DD-PBE0's were 12 and 15% off, either way (root mean squares). No method gave the changes from film to film better than guessing none, though the papers' ways of reading a gap differ by about as much as their films do. A measured gap is an extrapolated onset, which leaves out the tail states that set these.", "cell": 5, "structure_in_r²SCAN": {"cube's_side_Å": 12.78, "positions_Å": ["In 2.693 1.665 12.570", "In 5.038 7.139 10.538", "In 0.061 3.964 7.707", "In 12.526 2.566 1.718", "In 3.512 10.142 3.941", "In 9.920 1.087 2.311", "In 2.270 9.144 10.335", "In 9.878 7.541 2.387", "In 2.453 12.318 9.384", "In 12.733 2.276 10.609", "In 9.807 1.298 8.467", "In 5.861 4.419 8.124", "In 12.520 9.860 3.985", "In 9.153 4.152 3.106", "In 7.176 6.476 1.194", "In 5.498 4.206 4.264", "In 9.831 10.898 7.865", "In 4.381 12.001 1.059", "In 7.330 7.852 8.269", "In 1.550 2.006 5.040", "In 7.316 2.016 10.761", "In 9.499 10.872 3.991", "In 10.871 1.984 5.223", "In 5.011 4.076 12.736", "In 0.052 5.740 10.187", "In 6.326 0.460 8.021", "In 6.552 10.127 6.218", "In 7.868 8.536 11.618", "In 9.736 5.249 7.059", "In 5.710 10.874 10.565", "In 4.174 6.453 2.674", "In 10.943 4.941 0.455", "In 3.659 12.088 6.417", "In 0.515 6.534 2.321", "In 9.983 8.413 6.079", "In 12.088 8.494 12.530", "Mg 2.940 4.332 10.310", "Mg 1.658 9.745 1.369", "Mg 7.751 5.716 10.521", "Mg 1.218 12.643 2.451", "Mg 12.076 12.181 9.811", "Mg 4.562 7.739 5.460", "Mg 3.570 2.794 7.186", "Mg 12.623 7.626 7.301", "Mg 10.430 7.388 9.397", "Mg 7.710 11.422 0.796", "Mg 7.451 6.339 4.862", "Mg 11.542 11.627 1.151", "Zn 11.743 5.495 4.816", "Zn 0.204 0.264 7.401", "Zn 5.127 1.110 4.719", "Zn 6.486 1.749 1.884", "Zn 10.123 4.009 10.083", "Zn 2.396 5.061 5.227", "Zn 7.546 3.012 6.188", "Zn 3.284 2.771 2.673", "Zn 6.431 11.514 3.514", "Zn 8.462 3.309 0.283", "Zn 2.754 6.189 8.047", "Zn 12.206 9.459 9.454", "Zn 2.556 7.081 12.428", "Zn 1.732 7.628 4.980", "Zn 4.177 9.233 8.034", "Zn 9.813 10.872 11.495", "Zn 1.505 9.932 6.944", "Zn 10.266 1.036 12.129", "Zn 4.711 9.098 0.564", "Zn 8.347 0.301 5.792", "Zn 6.824 8.782 2.993", "Zn 4.569 1.552 9.952", "Zn 0.946 11.910 11.978", "Zn 1.666 4.513 0.314", "O 11.258 2.739 9.039", "O 5.530 6.302 4.485", "O 2.435 6.303 1.415", "O 1.437 2.044 3.028", "O 3.450 4.519 3.712", "O 11.254 11.073 2.968", "O 0.422 8.830 5.714", "O 0.768 11.406 0.964", "O 3.834 2.722 11.172", "O 10.694 10.706 9.824", "O 3.376 1.321 5.687", "O 3.729 4.434 8.486", "O 6.596 1.255 6.024", "O 4.652 11.980 4.373", "O 8.716 7.930 0.646", "O 6.214 2.475 9.039", "O 10.460 2.705 0.483", "O 6.055 0.134 10.203", "O 0.832 2.592 12.540", "O 11.502 6.937 0.995", "O 8.655 7.433 9.985", "O 1.037 8.868 8.521", "O 0.844 10.905 10.294", "O 1.357 8.755 12.338", "O 0.031 4.609 1.479", "O 9.488 12.543 0.693", "O 3.235 3.453 0.880", "O 6.755 6.708 11.902", "O 10.343 8.741 3.986", "O 10.536 5.705 3.324", "O 6.373 6.130 9.145", "O 11.562 4.517 11.337", "O 0.448 8.601 2.415", "O 0.697 6.000 8.143", "O 3.861 0.911 8.287", "O 9.291 1.997 6.536", "O 1.765 3.568 6.406", "O 11.372 3.971 6.157", "O 5.495 10.774 12.623", "O 1.756 11.832 7.338", "O 7.929 7.135 3.162", "O 4.321 5.373 11.343", "O 5.195 2.351 3.237", "O 6.561 2.568 12.690", "O 3.359 9.884 6.216", "O 7.965 10.615 11.727", "O 5.565 7.866 1.724", "O 11.986 0.407 11.482", "O 10.654 5.515 8.923", "O 8.253 2.429 2.181", "O 8.368 12.570 7.875", "O 10.984 8.637 8.023", "O 7.680 11.412 5.031", "O 3.032 0.615 1.579", "O 12.031 0.631 1.962", "O 7.993 4.253 7.629", "O 6.305 8.936 10.041", "O 5.644 9.376 4.433", "O 3.244 8.022 3.849", "O 3.554 10.197 1.775", "O 5.444 11.463 7.380", "O 9.655 0.383 4.266", "O 10.434 10.499 5.899", "O 11.944 7.691 10.594", "O 1.567 11.075 3.750", "O 6.289 12.605 1.795", "O 9.163 1.172 10.501", "O 2.765 12.660 11.492", "O 7.849 10.407 2.521", "O 3.470 7.676 9.152", "O 11.212 12.577 8.050", "O 1.677 5.629 11.474", "O 5.644 8.362 7.077", "O 10.863 2.851 3.329", "O 3.854 8.373 11.781", "O 1.037 3.760 9.590", "O 5.684 5.040 1.738", "O 5.245 3.630 6.285", "O 2.979 6.650 6.199", "O 12.657 1.167 5.779", "O 8.406 6.933 6.492", "O 0.759 0.800 9.238", "O 0.786 5.958 4.316", "O 7.703 4.328 4.614", "O 11.051 10.182 12.725", "O 8.410 3.942 11.018", "O 8.245 9.538 7.395", "O 3.750 10.550 9.547", "O 8.896 5.039 1.125", "O 11.170 6.662 6.242"], "greatest_shear_stress_from_being_held_cubic_GPa": 1.1}, "network_in_r²SCAN": {"percent_of_atoms_by_their_number_of_bonds": {"In": {"4": 8, "5": 47, "6": 44}, "Mg": {"4": 33, "5": 58, "6": 8}, "Zn": {"3": 4, "4": 67, "5": 29}, "O": {"3": 16, "4": 78, "5": 7}}, "bonds'_quartiles_Å": {"In–O": [2.102, 2.158, 2.223], "Mg–O": [1.986, 2.034, 2.103], "Zn–O": [1.952, 1.993, 2.053]}, "percent_of_linked_polyhedra_that_share": {"a corner": 76, "an edge": 23, "a face": 1}, "radius_of_a_cell's_widest_void_to_the_nuclei_Å": 2.4, "Bragg_strength": 0.16, "percent_of_crystal-like_atoms": 3, "mean_Bader_charges_e": {"In": 1.91, "Mg": 1.75, "Zn": 1.28, "O": -1.34}}, "edge_states_in_HSE06": {"highest_filled": {"atoms_that_it_is_spread_over": 5, "percent_on": {"In": 4, "Mg": 1, "Zn": 4, "O": 92}}, "lowest_empty": {"atoms_that_it_is_spread_over": 139, "percent_on": {"In": 32, "Mg": 5, "Zn": 14, "O": 50}}}, "warnings_on_these_values": ["permittivities: soft_polar_mode", "DD-PBE0's ε∞: coarse_field_mesh"], "values": {"gap, in eV": {"r²SCAN": 0.99, "TASK": 1.89, "HSE06": 1.99, "HISS": 2.87, "DD-PBE0": 2.82, "DD-RSH-CAM": 3.54}, "valence edge against a reference at the O atoms, in eV": {"r²SCAN": -10.24, "TASK": -10.77, "HSE06": -11.0, "HISS": -12.03, "DD-PBE0": -11.52, "DD-RSH-CAM": -12.29}, "conduction edge against a reference at the O atoms, in eV": {"r²SCAN": -9.25, "TASK": -8.88, "HSE06": -9.01, "HISS": -9.16, "DD-PBE0": -8.7, "DD-RSH-CAM": -8.75}, "electron's effective mass, in m₀": {"r²SCAN": 0.221, "TASK": 0.285, "HSE06": 0.249}, "optical permittivity ε∞": {"r²SCAN": 4.28, "DD-PBE0": 3.78}, "ions' part of the static permittivity": {"r²SCAN": 10.4}, "density, in g/cm³": {"r²SCAN": 5.91}, "mean In–O bond, in Å": {"r²SCAN": 2.178}, "mean Mg–O bond, in Å": {"r²SCAN": 2.06}, "mean Zn–O bond, in Å": {"r²SCAN": 2.012}, "mean number of bonds of In": {"r²SCAN": 5.36}, "mean number of bonds of Mg": {"r²SCAN": 4.75}, "mean number of bonds of Zn": {"r²SCAN": 4.25}, "mean number of bonds of O": {"r²SCAN": 3.91}}, "ageing_in_r²SCAN": {"trials": 791, "distinct_lower_forms_found,_summed_over_their_rounds": 9, "lower_forms_taken": 3, "each_cell's_fall_in_energy_eV": [0.41], "like_trials_afterwards_at_random_sites": 24, "falls_of_over_0.04_eV_in_those": []}, "note_on_the_runs": "A run of the ageing, or of its test, holds up to about 50 relaxations, of which only the longest gives the steps and atoms below. A figure in a warning there is one run's.", "run_times": ["anneals by molecular dynamics, and relaxations with a learned potential, and not DFT, 3 runs (162 atoms): 89 to 756 s each on one shared H100.", "r²SCAN relaxation of the atoms and the volume, in our DFT code, 3 runs (162 atoms): 30 to 148 s each on 16 vCPUs (AMD EPYC, Intel Xeon).", "rough r²SCAN relaxations that age the cell, in our DFT code, 264 runs (161 to 163 atoms): 181 to 1,632 s each on 8 vCPUs (AMD EPYC, Intel Xeon).", "r²SCAN relaxations of the ageing's lower forms, in our DFT code, 2 runs (162 atoms): 52 to 115 s each on 16 vCPUs (Intel Xeon).", "permittivities by perturbation theory, in r²SCAN and then DD-PBE0, in our DFT code (162 atoms): 81 s on one H100.", "single points in r²SCAN, TASK, HSE06, HISS, DD-PBE0, DD-RSH-CAM, with the search for lower states, in our DFT code (162 atoms): 203 s on one H100.", "effective masses by perturbation theory, in r²SCAN, TASK and HSE06, in our DFT code (162 atoms): 23 s on one H100.", "r²SCAN relaxations that test the cell's ageing, in our DFT code (163 atoms): 1,743 s on 16 vCPUs (Intel Xeon)."]}